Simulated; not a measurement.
{"reaction": "Rh(OH)Cl2 + H2O → Rh(OH)2Cl + HCl", "what": "Protolysis in the gas: the OH of H2O takes the place of Cl on Rh, and that leaves with its H.", "about": "One reaction of two uncharged molecules in the gas. The first is a precursor for atomic layer or chemical vapour deposition, a fragment of one or the product of its earlier exchanges, and the other a co-reactant, etchant, by-product or radical that it may meet. Such reactions run where doses overlap, and are only analogues of those on a surface. The reaction was listed by rule, so the same pair may react faster in another way, and its molecules may never have been made. Each is taken as a monomer, though some, such as BH3 and many of Al's, dimerise. Formulas show which atoms are joined, and no multiple bonds.", "method": {"program": "PySCF 2.15.1, in Gaussian basis sets with density fitting. Elements beyond Kr have scalar-relativistic core potentials, and lighter ones no relativity.", "search": "The learned potential OrbMol-v2 searched each molecule's shapes, conformers and spins. It sought the path from random guesses with the bonds half made, and by drawing the free molecules together, and followed each saddle down on both sides. Isomers of one complex are taken to interconvert freely.", "structures": "The lowest few forms of each molecule and the lowest path's saddles were relaxed in ωB97X-D3(BJ), in def2-TZVP with def2-SVP on C and H. So were that path's intermediates, and the reactants' complex and the deepest one where the potential binds them by over 34 kJ/mol, in one whole spin. That functional also gave the harmonic vibrations (by finite differences), the dipoles, the Mayer bond orders and the Hirshfeld charges, whose free atoms are spherical, spin-restricted Hartree–Fock ones.", "energies": "Single points on those structures in def2-TZVPD, with no counterpoise correction. ωB97M-V is the main method, and each molecule has the spin that is lowest in it. Open shells are unrestricted, and so is a singlet saddle, pair's complex or molecule with a partly filled d shell, where ωB97X-D3(BJ) finds that lower. Those states were tested for stability only in that functional, from which the others start. The d⁰ molecules of Cr, Ru and Os were tested too, unless a doubt says otherwise, but are taken as open shells only where all four functionals prefer that by 8 kJ/mol or more, since exact exchange favours it. Other singlet molecules are restricted and untested. r²SCAN has no exact exchange, and usually puts barriers too low. Spin–orbit coupling is left out, but for the levels of free O, OH and halogen atoms, which are from separate first-order PBE0 runs in our DFT code.", "CCSD(T)": "On restricted Hartree–Fock orbitals with a frozen core, in def2-TZVPP, plus MP2's change on going to def2-QZVPP. It isn't extrapolated to a complete basis. Transition metals' outer s and p shells, and the d shells of Ga to Br and In to I, are correlated in these valence bases with no counterpoise correction, which overbinds their saddles and complexes (by up to 26 kJ/mol, or 39%, in a few tests in MP2).", "thermal_terms": "Ideal gases at 1 bar, of rigid rotors with unscaled harmonic vibrations, each in one conformer. The entropy of modes under about 100 cm⁻¹ is damped by Grimme's formula. All the methods share these terms.", "rates": "Transition-state theory from the free reactants over each saddle, with Eckart's tunnelling. That is in series with their meeting, as hard spheres 5 Å across, and with the products' parting, by detailed balance with such a meeting (or for a single product, with its falling apart at kT/h). They're forward rates, in the limit of high pressure, with any complex in a steady state. An error of 10 kJ/mol changes one eightfold at 300 °C. The shared entropies' error can be tenfold too, and isn't in the spread."}, "known_errors": ["Against measurements on small molecules, ωB97M-V missed three of our five marks. Its reaction enthalpies are off by 7 kJ/mol on average (8%) in 27 cases with no transition metal, which passed, and by 20 (24%) in 14 with one, which missed. Its 16 rates of abstraction are off threefold on average, which passed. Its 12 other rates are off twentyfold, and their changes between like cases by 106%, which missed. The worst are its only two of transition metals: Ti(NMe2)4 with NH3 is ten million times too slow, for no known reason, and Fe(CO)4 with H2, which changes spin, 20,000 times too fast. Its 20 activation energies are off by 7 kJ/mol (42%), which missed. In that order CCSD(T), which lacks that Ti case, is off by 6%, 16%, elevenfold, eightfold and 21%. Four more cases have no calculated rate. Nearly all the rates are of silanes and germanes, and none is of Mo, W, Ru, Rh or Ir, nor of an exchange between centres, a silylation, an addition to an oxo or a transfer of O.", "In 47 random cases with a rate, most of them small, a separate search from other random starts gave one over ten times higher in 1 (2%), by 300,000 times, and over ten times lower in 2.", "DFT refines only the potential's lowest saddle for a stage, unless that fails. "], "molecules": {"Rh(OH)Cl2": {"spin": "singlet", "other_spins_over_it_kJ_mol": {"triplet": {"ωB97M-V": 9.9, "PW6B95-D3(BJ)": 5.3, "PBE0-D3(BJ)": 0.0, "r²SCAN-D4": -3.7}}, "reacting_bonds": ["Rh–Cl 2.17 Å, order 1.04"], "charges_e": ["Rh +0.50"], "dipole_D": 1.83, "symmetry_number": 1}, "H2O": {"spin": "singlet", "reacting_bonds": ["H–O 0.96 Å, order 1.00"], "dipole_D": 2.05, "symmetry_number": 2}, "Rh(OH)2Cl": {"spin": "singlet", "other_spins_over_it_kJ_mol": {"triplet": {"ωB97M-V": 25.7, "PW6B95-D3(BJ)": 17.9, "PBE0-D3(BJ)": 11.7, "r²SCAN-D4": 6.5}}, "reacting_bonds": ["Rh–O 1.82 Å, order 1.05"], "charges_e": ["Rh +0.56"], "dipole_D": 1.31, "symmetry_number": 1}, "HCl": {"spin": "singlet", "reacting_bonds": ["H–Cl 1.28 Å, order 0.99"], "dipole_D": 1.26, "symmetry_number": 1}}, "reaction_enthalpy_at_298_K_kJ_mol": {"ωB97M-V": 39.6, "PW6B95-D3(BJ)": 47.2, "PBE0-D3(BJ)": 47.6, "r²SCAN-D4": 43.5, "CCSD(T)": 43.6, "range": "8.0 kJ/mol, 18% of their mean size", "signs": "agree"}, "of_which_zero_point_kJ_mol": -3.6, "reaction_entropy_at_298_K_J_mol_K": -11.8, "ωB97M-V_reaction_free_energy_at_1_bar_kJ_mol": {"100 °C": 43.9, "200 °C": 44.7, "300 °C": 45.4, "400 °C": 46.0}, "paths": [{"whole_spin": "singlet", "tries": 72, "path": "The lowest found. A lower one may exist.", "stages": [{"no_barrier": "On the potential the free products can fall together into the reactants' complex with no barrier. ωB97X-D3(BJ) single points at 20 places on that approach, from +2 to -97 kJ/mol over those molecules in their lowest spins, show none over 4 kJ/mol, though one between two of them wouldn't show, and that functional and basis tend to bind more than ωB97M-V does."}], "lowest_complexes_found": [{"what": "the reactants' complex", "enthalpy_over_the_free_reactants_at_298_K_kJ_mol": {"ωB97M-V": -96.0, "PW6B95-D3(BJ)": -84.8, "PBE0-D3(BJ)": -84.9, "r²SCAN-D4": -86.7, "range": "11.2 kJ/mol, 13% of their mean size", "signs": "agree"}, "entropy_at_298_K_J_mol_K": -147.5, "parting": ["Rh–Cl 2.19 Å, order 1.00", "H–O 0.97 Å, order 0.94"], "forming": ["Rh–O 2.15 Å, order 0.38", "H–Cl 2.60 Å, order 0.04"], "charge_on_the_first_reactants_atoms_e": -0.18}]}], "rates": {"no_saddle": "The methods enter only by the reaction's free energy, so their agreement says nothing of the rate's error.", "°C": [100, 200, 300, 400], "log10_rate_constant_cm3_per_molecule_and_s": {"ωB97M-V": [-15.5, -14.3, -13.4, -12.8], "PW6B95-D3(BJ)": [-16.6, -15.1, -14.1, -13.4], "PBE0-D3(BJ)": [-16.6, -15.2, -14.2, -13.5], "r²SCAN-D4": [-16.1, -14.7, -13.8, -13.1], "CCSD(T)": [-16.1, -14.7, -13.8, -13.1], "range": [1.1, 0.9, 0.8, 0.7]}, "ωB97M-V_log10_chance_per_collision": [-6.3, -5.1, -4.3, -3.7], "ωB97M-V_limited_at_300_°C_by": "the products' parting, so this is only a ceiling, and the need to line up can make the real rate far lower"}, "doubts": ["Some of these results are doubtful; see the notes after them."], "notes_on_the_results": {"doubts": ["Rh(OH)Cl2 is lower as a triplet in r²SCAN-D4 (4 kJ/mol), but every method's values are for the singlet."]}, "run_times": ["search over shapes, conformers and spins, with the learned potential OrbMol-v2, 4 runs (2 to 6 atoms): 10 to 50 s each on 4 vCPUs (AMD EPYC, Intel Xeon).", "ωB97X-D3(BJ) relaxations and vibrations, and single points in four functionals, in PySCF, 2 runs (5 to 6 atoms): 1,807 to 1,990 s each on 16 vCPUs (AMD EPYC).", "ωB97X-D3(BJ) relaxations and vibrations, and single points in four functionals, in PySCF, 2 runs (2 to 3 atoms): 8 to 18 s each on 4 vCPUs (AMD EPYC).", "search for a reaction's path, with the learned potential OrbMol-v2 (8 atoms): 158 s on 16 vCPUs (AMD EPYC).", "ωB97X-D3(BJ) single points along a path, in PySCF (8 atoms): 665 s on 8 vCPUs (AMD EPYC).", "ωB97X-D3(BJ) relaxation of a complex, its vibrations, and single points in four functionals, in PySCF (8 atoms): 453 s on 8 vCPUs (AMD EPYC).", "CCSD(T) in a triple-zeta basis, and MP2 in that and a quadruple-zeta one, in PySCF, 2 runs (5 to 6 atoms): 206 to 251 s each on 8 vCPUs (AMD EPYC).", "CCSD(T) in a triple-zeta basis, and MP2 in that and a quadruple-zeta one, in PySCF, 2 runs (2 to 3 atoms): 4 to 5 s each on 4 vCPUs (AMD EPYC)."]}